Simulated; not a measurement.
{"material": "perovskite BaTiO₃ with 4 Sr for Ba and 4 Hf for Ti in 8 formula units, with its cations in a quasi-random order, stress-free", "wanted": "its energy against competing phases", "series": ["perovskite BaTiO₃ with 4 Sr for Ba and 4 M for Ti in 8 formula units, with its cations in a quasi-random order, stress-free: M changes", "perovskite BaTiO₃ with 4 Sr for Ba in 8 formula units, made neutral, with its cations in a quasi-random order, stress-free: what makes it neutral changes", "perovskite BaTiO₃ with n times 1 Sr for Ba and 1 Hf for Ti, with its cations in a quasi-random order, stress-free: the share changes", "perovskite BaTiO₃ with 4 M for Ba and 4 Hf for Ti in 8 formula units, with its cations in a quasi-random order, stress-free: M changes", "perovskite ATiO₃ with 4 Sr for A and 4 Hf for Ti in 8 formula units, with its cations in a quasi-random order, stress-free: A changes"], "method": "Plane-wave PAW DFT in VASP 6.6.1 (a patched build, r10), at 0 K and without spin, in a neutral periodic cell, Ba₄Sr₄Ti₄Hf₄O₂₄. It has a cutoff of 600 eV, mostly the GW potentials, a correction for Pulay stress, and 8 k-points, moved a quarter of a step off Γ. Its cations' order is the one in that cell whose pair correlations are nearest to a random alloy's. The learned potential PET-MAD searched for distortions from 34 shaken starts, and PBEsol relaxed its lowest 3 minima and went on from the lowest. As the cell repeats, its added Sr and Hf atoms form an endless network of sites under 4 Å apart. Each functional relaxed the atoms and the lattice itself, and went on downhill wherever a vibration at Γ was unstable, alone or with a strain, whose stiffness was taken from the learned potential. So only distortions with this cell's period were tried. Each other phase has its own search and relaxations, in a cell and on a k-mesh of its own. HSE06's energies are for the r²SCAN+rVV10 structures, as PBEsol's on a fine k-mesh plus the hybrid's change from it on a coarse one.", "definitions": "A formula unit is that of the undoped host, BaTiO₃, with its share of any added or missing atoms. Energies have no zero-point or thermal part, and no surfaces. A cell's framework is the bonds of the cations on Ti's sites, up to 1.3 times each one's mean length. The cell counts as its phase while it keeps most of the ideal framework's bonds, gains few others, and keeps roughly its shape, so it may be tilted, distorted, or rebuilt around a dopant. Coordinations are Hoppe's effective ones. Other compounds of these elements, which weren't tried, may lie lower.", "known_errors": ["These energies have no check against measurements for such oxides.", "In four cases, finer k-meshes moved these energies by up to 1.5 meV per formula unit (6% of that difference), and HSE06's by up to 4 meV (1% of that one).", "A doped cell is one arrangement, and not an average over them. So the arrangement, and the cell's shape, can decide the sign of a change, and of a trend with the share.", "The learned potential slightly favours polar forms. Of the first 135 cells that were searched again from another seed, two ended lower, by 1 and 4 meV per formula unit. "], "a_formula_unit_could_split_into": {"perovskite BaTiO₃": 0.5, "perovskite SrHfO₃": 0.5}, "its energy over the compounds into which it could split, in meV per formula unit": {"r²SCAN+rVV10": 39.0, "PBEsol": 54.9, "LDA": 65.0, "HSE06": 32.7, "methods_agree_on_the_sign": "yes"}, "each_phase_in_r²SCAN+rVV10": {"perovskite": {"space_group": "P1", "a_b_c_A": [4.05, 4.051, 4.037], "volume_per_formula_unit_A3": 66.22, "mean_bond_A_and_coordination": {"Ba": [2.859, 11.4], "Sr": [2.789, 10.9], "Ti": [1.95, 5.3], "Hf": [2.065, 6.0]}, "framework's_bonds": {"ideal": 48, "lost": 0, "new": 0}, "largest_shift_from_an_ideal_site_A": 0.38, "HSE06_gap_eV": 4.19}, "perovskite BaTiO₃": {"space_group": "R3m", "a_b_c_A": [4.005, 4.005, 4.007], "volume_per_formula_unit_A3": 64.27, "mean_bond_A_and_coordination": {"Ba": [2.829, 11.9], "Ti": [1.952, 5.1]}, "framework's_bonds": {"ideal": 24, "lost": 0, "new": 0}, "largest_shift_from_an_ideal_site_A": 0.19, "HSE06_gap_eV": 3.87}, "perovskite SrHfO₃": {"space_group": "Pnma", "a_b_c_A": [4.078, 4.078, 4.071], "volume_per_formula_unit_A3": 67.69, "mean_bond_A_and_coordination": {"Sr": [2.687, 8.2], "Hf": [2.078, 6.0]}, "framework's_bonds": {"ideal": 24, "lost": 0, "new": 0}, "largest_shift_from_an_ideal_site_A": 0.41, "HSE06_gap_eV": 5.86}}, "run_times": ["a search with the learned potential PET-MAD, 3 runs (20 to 40 atoms): 61 to 520 s each on 16 vCPUs (AMD EPYC, Intel Xeon).", "PBEsol relaxation in VASP, 4 runs (40 atoms): 291 to 824 s each on 32 vCPUs (AMD EPYC).", "PBEsol forces on displaced atoms in VASP, 13 runs (40 atoms): 1,507 to 2,451 s each on 32 vCPUs (AMD EPYC, Intel Xeon).", "r²SCAN+rVV10 relaxation in VASP (40 atoms): 2,100 s on 32 vCPUs (AMD EPYC).", "PBEsol permittivity and Born charges by perturbation theory in VASP, 2 runs (40 atoms): 1,289 to 2,157 s each on 32 vCPUs (AMD EPYC, Intel Xeon).", "r²SCAN+rVV10 forces on displaced atoms in VASP, 10 runs (40 atoms): 771 to 1,573 s each on 32 vCPUs (AMD EPYC, Intel Xeon).", "r²SCAN+rVV10 relaxation under constant forces in VASP, 2 runs (40 atoms): 1,319 to 1,434 s each on 32 vCPUs (AMD EPYC).", "r²SCAN+rVV10 levels on a fine mesh in VASP (40 atoms): 757 s on 32 vCPUs (Intel Xeon).", "PBEsol relaxation under constant forces in VASP, 2 runs (40 atoms): 446 to 515 s each on 32 vCPUs (AMD EPYC, Intel Xeon).", "PBEsol levels on a fine mesh in VASP, 2 runs (40 atoms): 492 to 599 s each on 32 vCPUs (AMD EPYC, Intel Xeon).", "LDA relaxation in VASP (40 atoms): 508 s on 32 vCPUs (AMD EPYC).", "LDA forces on displaced atoms in VASP, 4 runs (40 atoms): 550 to 1,648 s each on 32 vCPUs (AMD EPYC, Intel Xeon).", "LDA permittivity and Born charges by perturbation theory in VASP (40 atoms): 1,398 s on 32 vCPUs (AMD EPYC).", "LDA relaxation under constant forces in VASP, 2 runs (40 atoms): 317 to 357 s each on 32 vCPUs (AMD EPYC, Intel Xeon).", "LDA levels on a fine mesh in VASP (40 atoms): 483 s on 32 vCPUs (AMD EPYC).", "HSE06 single point in VASP, 3 runs (20 to 40 atoms): 410 to 1,317 s each on 32 vCPUs (AMD EPYC).", "dielectric-dependent hybrid single point in VASP (40 atoms): 1,593 s on 32 vCPUs (AMD EPYC).", "PBEsol relaxation in VASP, 6 runs (20 atoms): 121 to 265 s each on 16 vCPUs (AMD EPYC, Intel Xeon).", "PBEsol forces on displaced atoms in VASP, 4 runs (20 atoms): 451 to 845 s each on 16 vCPUs (AMD EPYC, Intel Xeon).", "r²SCAN+rVV10 relaxation in VASP, 2 runs (20 atoms): 628 to 967 s each on 16 vCPUs (AMD EPYC).", "PBEsol permittivity and Born charges by perturbation theory in VASP, 2 runs (20 atoms): 544 to 1,120 s each on 16 vCPUs (AMD EPYC, Intel Xeon).", "r²SCAN+rVV10 forces on displaced atoms in VASP, 4 runs (20 atoms): 690 to 859 s each on 16 vCPUs (AMD EPYC).", "LDA relaxation in VASP, 2 runs (20 atoms): 174 to 301 s each on 16 vCPUs (AMD EPYC, Intel Xeon).", "LDA forces on displaced atoms in VASP, 4 runs (20 atoms): 120 to 584 s each on 16 vCPUs (AMD EPYC).", "PBEsol levels on a fine mesh in VASP, 2 runs (20 atoms): 229 to 291 s each on 16 vCPUs (AMD EPYC)."]}